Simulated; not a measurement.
{"formula": "TaRh6Sn", "space_group": "P4/mmm", "property": "Bader charges", "method": {"name": "r²SCAN, with Bader's analysis of the density", "program": "our DFT code", "known_error": "In our tests on over 100 crystals, our DFT code's and VASP's mean charges of an element differed by 0.01 e in the median, and by about 0.3 e at most, in perchlorates, where our DFT code's match a calculation with all the electrons."}, "notes": ["Sites are numbered by element in the order of the structure's list, and are given only where an element's atoms differ by 0.05 e or more.", "A Bader charge is not an oxidation state: in a salt it's usually smaller, and in an alloy it also counts how the atoms share the space.", "Our own script averages the atoms' charges, and gives any maximum of the density on a bond between two like atoms of a non-metal or metalloid to those atoms.", "Electrons between the atoms, as in an electride, count as an atom's unless the density has a maximum there.", "The values leave out spin–orbit coupling."], "values": {"mean_charges_e": {"Ta": 1.64, "Rh": -0.42, "Sn": 0.87}, "charges_of_unlike_sites_e": {"Rh1": -0.44, "Rh2": -0.37, "Rh3": -0.42}, "mean_basin_volumes_Å3": {"Ta": 11.9, "Rh": 15.3, "Sn": 14.3}}, "structure": {"cell": {"a": 3.896, "c": 7.789}, "sites": [["Ta", "1a", 0, 0, 0], ["Rh", "1c", 0.5, 0.5, 0], ["Rh", "1d", 0.5, 0.5, 0.5], ["Rh", "4i", 0, 0.5, 0.2418], ["Sn", "1b", 0, 0, 0.5]], "relaxed_in": "r²SCAN", "starting_structure": "a guess, made by putting other elements into another crystal's structure, and relaxing or resizing it with learned potentials"}, "ground_state": {"method": "r²SCAN", "program": "our DFT code", "energy_above_hull_meV_per_atom": 0, "magnetic_order": "none"}, "run_times": {"this_property": ["Our DFT code, r²SCAN single point with Bader charges (8 atoms, 810 k-points): 21 s on 4 vCPUs (AMD EPYC)."]}}